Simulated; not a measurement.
{"material": "F-43m CdS(110) on Pnma Sr₃SiO(100)", "family": "junctions of semiconductors and insulators", "design": {"substrate": "Sr3SiO", "film": "CdS F-43m", "fit": 1}, "method": "One abrupt interface between two stoichiometric slabs in vacuum, at 0 K, with the film strained to the substrate. Indices are on the axes of each space group's standard setting. Each crystal was relaxed beforehand in r²SCAN+rVV10 in VASP. The learned potential PET-MAD ranked its faces and endings, and with D3 chose the arrangement, and but for magnetic metals and some other magnets set the film's thinning and inner displacements and each slab's far face, which DFT holds as they are. r²SCAN+rVV10 in our DFT code (PAW, 480 eV, dipole correction) relaxed up to 6 Å on each side of the interface, and the same atoms of each slab alone, for up to three pairs of endings. The values are those of the pair with the highest work of separation less the cost of its two cuts, which is the potential's less what the bare slabs gain in DFT. Band edges are those of the unstrained bulk crystals in HSE06, plus any spin–orbit shift from r²SCAN in VASP, lined up by the atoms' potentials in each slab's middle, and followed to the interface along any field there.", "check_against_measurements": {"summary": "The valence offsets were compared with published measurements on 103 pairs, whatever face was measured, and the conduction offsets on 40, many of them derived from measured gaps. They were 0.91 and 0.93 eV off (root mean square). Half of the valence offsets were within 0.38 eV, but 19 missed by over 1 eV, and the worst by 3.9 eV. Sorted afterwards, those with a face that is said to be made neutral by a partly filled plane, or with a warning of a field, did no better than predicting no change, and those with a gap of over 6 eV were about 1.2 eV off. The work and the dipole are unchecked. About a fifth of the library was added after this comparison: most of its magnets, ordered alloys and semimetals, every crystal of over 24 atoms, and those with Pr, Nd or a noble gas.", "properties": {"valence offset": {"bar": "missed, with a mean error in a change of 0.92 eV, against a bar of 0.35 and 1.76 for predicting no change", "least_change_taken_as_resolved": "0.95 eV"}, "conduction offset": {"bar": "missed, with a mean error in a change of 0.70 eV, against a bar of 0.35 and 1.42 for predicting no change", "least_change_taken_as_resolved": "0.95 eV"}}}, "known_limit": "Our DFT code often warns that a k-mesh, which is shifted off Γ, lacks the crystal's symmetry. For 107 bulk crystals with that warning, the HSE06 gaps were within 0.1 eV of VASP's. Its effect on the slabs is untested.", "warnings": ["Nothing tests how far the two crystals would react in time, or whether this interface could be grown. Other faces, endings or oxygen contents can give very different values."], "caution": "Some of these results are doubtful; see the notes after them.", "substrate": {"formula": "Sr3SiO", "space_group": "Pnma", "lattice_lengths_A": [7.107, 10.057, 7.12], "face": "(100)", "cells_in_the_ending": 1, "outer_planes_before_relaxing": "Sr₂, Sr₂Si₂O₂ at 1.6 Å", "on_the_relaxed_bare_face": "each element's outermost atom lies at a depth of 0.0 Å for Sr, 1.3 Å for O and 1.5 Å for Si", "hse06_gap_eV": 0.68, "r2scan_rvv10_gap_without_spin_orbit_coupling_eV": 0.47, "spin_orbit_coupling_included": true, "bare_ionisation_energy_eV": 2.04, "bare_electron_affinity_eV": 1.36}, "film": {"formula": "CdS", "space_group": "F-43m", "lattice_lengths_A": [5.862, 5.862, 5.862], "face": "(110)", "cells_in_the_ending": 1, "outer_planes_before_relaxing": "CdS, CdS at 2.1 Å", "on_the_relaxed_bare_face": "each element's outermost atom lies at a depth of 0.0 Å for S and 0.7 Å for Cd", "note": "The lattice lengths are the unstrained crystal's, and the bare levels the strained film's.", "hse06_gap_eV": 2.11, "r2scan_rvv10_gap_without_spin_orbit_coupling_eV": 1.5, "spin_orbit_coupling_included": true, "bare_ionisation_energy_eV": 6.68, "bare_electron_affinity_eV": 4.57}, "fit": "3 cells of CdS(110) on 1 of Sr₃SiO(100), with [1-1-2] along [001], in 71.6 Å² and 136 atoms; the film is strained by −0.8% and −0.9% in the plane and +1.0% along its normal", "values": {"valence_offset_eV": -1.73, "conduction_offset_eV": -0.31, "work_of_separation_J_per_m2": 1.49, "shortest_distance_across_A": 2.49, "interface_dipole_eV": 2.91, "alignment": "staggered (type II), with the lower conduction edge in CdS and the higher valence edge in Sr₃SiO"}, "standard_errors": {"valence_offset_eV": 0.2, "conduction_offset_eV": 0.2, "interface_dipole_eV": 0.2}, "definitions": {"valence_offset_eV": "The film's valence edge less the substrate's.", "conduction_offset_eV": "The film's conduction edge less the substrate's.", "work_of_separation_J_per_m2": "The energy to part the interface into two relaxed slabs, with the film still strained.", "shortest_distance_across_A": "The shortest distance between an atom of the substrate and one of the film.", "interface_dipole_eV": "How far joining raises the film's levels against the substrate's, from where a common vacuum level puts them.", "standard_errors": "Rough allowances for tied endings, a field in a slab, charge in r²SCAN's bands or a semimetal's gap on the k-mesh. They aren't statistical, and leave out the method's own error."}, "search": ["the learned potential PET-MAD, with D3's dispersion, relaxed 32 placings, and has a work of separation of 1.56 J/m² for this one", "Sr₃SiO ends, before relaxing and in one cell of its face, in Sr₂, Sr₂Si₂O₂ at 1.6 Å", "CdS ends, before relaxing and in one cell of its face, in CdS, CdS at 2.1 Å"], "other_endings": [], "bonding": "shortest distance across 2.49 Å (Cd–Si, the film's atom first); contacts within 1.17 times their covalent radii and 0.7 Å of both atoms' shortest: Cd–Si 2.8 per nm² at 2.49–2.59 Å, S–Sr 11.2 per nm² at 2.89–3.30 Å, Cd–Sr 1.4 per nm² at 3.55 Å", "structure": {"cell_A": [[7.12, 0.0, 0.0], [0.0, 10.057, 0.0], [0.0, 0.0, 60.48]], "symbols": "Sr Sr Si Sr O O Sr Si Sr Sr Sr Sr Si Sr O O Sr Si Sr Sr Sr Sr Si Sr O O Sr Si Sr Sr Sr Sr Si Sr O O Sr Si Sr Sr Sr Sr Si Sr O O Sr Si Sr Sr Sr Sr Si Sr O O Sr Si Sr Sr Sr Sr Si Sr O O Sr Si Sr Sr Cd S Cd S Cd S Cd S Cd S Cd S Cd S Cd S Cd S Cd S Cd S Cd S Cd S Cd S Cd S Cd S Cd S Cd S Cd S Cd S Cd S Cd S Cd S Cd S Cd S Cd S Cd S Cd S Cd S Cd S Cd S Cd S Cd S", "substrate_atoms": 70, "positions_from_the_learned_potential_A": [[1.29, 0.06, 7.06], [1.29, 4.97, 7.06], [0.22, 7.54, 8.49], [3.93, 2.52, 8.13], [3.38, 0.05, 8.35], [3.38, 4.97, 8.35], [3.5, 7.54, 8.38], [0.12, 2.51, 8.61], [5.57, 9.89, 9.8], [5.58, 5.19, 9.8], [2.04, 0.25, 10.42], [2.04, 4.78, 10.41], [3.63, 7.54, 11.77], [6.74, 2.51, 11.9], [7.11, 0.01, 11.91], [7.11, 5.01, 11.91], [0.33, 7.54, 11.88], [3.57, 2.52, 12.07], [5.16, 9.77, 13.49], [5.16, 5.32, 13.49], [1.6, 0.29, 13.84], [1.6, 4.74, 13.84], [7.1, 7.54, 15.32], [3.96, 2.51, 15.4], [3.56, 0.0, 15.44], [3.56, 5.03, 15.44], [3.16, 7.54, 15.48], [0.02, 2.51, 15.56], [5.52, 9.77, 17.04], [5.52, 5.32, 17.04], [1.96, 0.29, 17.39], [1.96, 4.74, 17.39], [3.58, 7.54, 18.88], [6.72, 2.51, 18.95], [0.0, 0.0, 18.99], [0.0, 5.03, 18.99], [0.4, 7.54, 19.04], [3.54, 2.51, 19.11], [5.16, 9.77, 20.59], [5.16, 5.32, 20.59], [1.6, 0.29, 20.95], [1.6, 4.74, 20.95], [7.1, 7.54, 22.43], [3.96, 2.51, 22.5], [3.56, 0.0, 22.55], [3.56, 5.03, 22.55], [3.16, 7.54, 22.59], [0.02, 2.51, 22.66], [5.52, 9.77, 24.15], [5.52, 5.32, 24.15], [1.96, 0.29, 24.5], [1.96, 4.74, 24.5], [3.56, 7.52, 25.89], [6.83, 2.54, 25.95], [0.02, 10.03, 26.02], [7.12, 5.06, 26.06], [0.35, 7.53, 26.15], [3.56, 2.52, 26.04], [5.07, 9.94, 27.55], [5.06, 5.14, 27.71], [1.46, 0.19, 28.24], [1.39, 4.87, 28.38], [6.83, 7.58, 29.33], [3.64, 2.47, 29.72], [3.61, 10.05, 29.41], [3.53, 5.04, 29.61], [3.24, 7.57, 29.53], [6.65, 2.47, 28.95], [5.44, 9.79, 31.19], [4.93, 5.11, 31.74], [3.13, 0.92, 52.76], [5.27, 1.92, 53.42], [6.35, 1.16, 51.29], [6.36, 8.69, 51.11], [2.81, 1.15, 49.03], [5.2, 1.97, 49.13], [6.33, 1.17, 47.0], [6.35, 8.7, 47.0], [2.77, 1.17, 44.91], [5.16, 2.0, 44.91], [6.33, 1.17, 42.82], [6.35, 8.7, 42.82], [2.77, 1.17, 40.73], [5.16, 2.0, 40.72], [6.33, 1.17, 38.63], [6.35, 8.7, 38.63], [2.75, 1.1, 36.62], [5.1, 1.97, 36.59], [6.12, 1.18, 34.45], [6.45, 8.68, 34.06], [2.28, 0.83, 32.52], [4.71, 2.16, 32.5], [5.51, 4.27, 52.76], [0.53, 5.28, 53.42], [1.6, 4.51, 51.29], [1.62, 1.99, 51.11], [5.18, 4.5, 49.03], [0.45, 5.32, 49.13], [1.58, 4.53, 47.0], [1.6, 2.0, 47.0], [5.14, 4.53, 44.91], [0.41, 5.35, 44.91], [1.58, 4.53, 42.82], [1.6, 2.0, 42.82], [5.14, 4.53, 40.73], [0.41, 5.35, 40.72], [1.58, 4.53, 38.63], [1.6, 2.0, 38.63], [5.2, 4.51, 36.59], [0.42, 5.42, 36.57], [1.7, 4.45, 34.62], [1.42, 1.91, 34.66], [0.45, 2.62, 31.27], [0.7, 4.92, 32.37], [0.76, 7.63, 52.76], [2.9, 8.63, 53.42], [3.98, 7.87, 51.29], [3.99, 5.34, 51.11], [0.44, 7.85, 49.03], [2.83, 8.68, 49.13], [3.96, 7.88, 47.0], [3.97, 5.35, 47.0], [0.4, 7.88, 44.91], [2.79, 8.7, 44.91], [3.96, 7.88, 42.82], [3.97, 5.35, 42.82], [0.4, 7.88, 40.73], [2.79, 8.7, 40.72], [3.96, 7.88, 38.63], [3.97, 5.35, 38.63], [0.31, 7.96, 36.4], [2.77, 8.65, 36.53], [4.09, 7.78, 34.6], [4.06, 5.29, 34.5], [0.65, 7.4, 31.74], [2.99, 8.39, 32.35]], "relaxed_positions_A": [[1.29, 0.06, 7.06], [1.29, 4.97, 7.06], [0.22, 7.54, 8.49], [3.93, 2.52, 8.13], [3.38, 0.05, 8.35], [3.38, 4.97, 8.35], [3.5, 7.54, 8.38], [0.12, 2.51, 8.61], [5.57, 9.89, 9.8], [5.58, 5.19, 9.8], [2.04, 0.25, 10.42], [2.04, 4.78, 10.41], [3.63, 7.54, 11.77], [6.74, 2.51, 11.9], [7.11, 0.01, 11.91], [7.11, 5.01, 11.91], [0.33, 7.54, 11.88], [3.57, 2.52, 12.07], [5.16, 9.77, 13.49], [5.16, 5.32, 13.49], [1.6, 0.29, 13.84], [1.6, 4.74, 13.84], [7.1, 7.54, 15.32], [3.96, 2.51, 15.4], [3.56, 0.0, 15.44], [3.56, 5.03, 15.44], [3.16, 7.54, 15.48], [0.02, 2.51, 15.56], [5.52, 9.77, 17.04], [5.52, 5.32, 17.04], [1.96, 0.29, 17.39], [1.96, 4.74, 17.39], [3.58, 7.54, 18.88], [6.72, 2.51, 18.95], [0.0, 0.0, 18.99], [0.0, 5.03, 18.99], [0.4, 7.54, 19.04], [3.54, 2.51, 19.11], [5.16, 9.77, 20.59], [5.16, 5.32, 20.59], [1.6, 0.29, 20.95], [1.6, 4.74, 20.95], [7.1, 7.54, 22.43], [3.96, 2.51, 22.5], [3.56, 0.0, 22.55], [3.56, 5.03, 22.55], [3.16, 7.54, 22.59], [0.02, 2.51, 22.66], [5.52, 9.77, 24.15], [5.52, 5.32, 24.15], [1.96, 0.29, 24.5], [1.96, 4.74, 24.5], [3.55, 7.52, 25.94], [6.85, 2.52, 25.96], [0.03, 10.03, 26.01], [7.12, 5.03, 26.08], [0.33, 7.51, 26.1], [3.61, 2.52, 26.13], [5.08, 9.9, 27.55], [5.05, 5.17, 27.71], [1.49, 0.12, 28.15], [1.39, 4.87, 28.36], [6.77, 7.56, 29.31], [3.6, 2.46, 29.66], [3.59, 10.05, 29.41], [3.51, 5.03, 29.59], [3.23, 7.58, 29.52], [6.65, 2.33, 29.03], [5.41, 9.84, 31.15], [4.88, 5.13, 31.71], [3.09, 0.94, 52.76], [5.23, 1.94, 53.42], [6.31, 1.18, 51.3], [6.32, 8.71, 51.12], [2.77, 1.17, 49.04], [5.16, 1.99, 49.13], [6.29, 1.19, 47.01], [6.3, 8.72, 47.01], [2.73, 1.19, 44.92], [5.12, 2.02, 44.92], [6.29, 1.19, 42.83], [6.3, 8.72, 42.82], [2.73, 1.19, 40.73], [5.12, 2.02, 40.73], [6.29, 1.19, 38.64], [6.3, 8.72, 38.64], [2.69, 1.12, 36.6], [5.04, 2.0, 36.61], [6.02, 1.21, 34.45], [6.39, 8.73, 34.1], [2.27, 0.9, 32.56], [4.58, 2.19, 32.51], [5.46, 4.29, 52.76], [0.48, 5.3, 53.42], [1.56, 4.53, 51.3], [1.57, 2.01, 51.12], [5.14, 4.52, 49.04], [0.41, 5.35, 49.13], [1.54, 4.55, 47.01], [1.56, 2.02, 47.01], [5.1, 4.55, 44.92], [0.37, 5.37, 44.92], [1.54, 4.55, 42.83], [1.56, 2.02, 42.82], [5.1, 4.55, 40.73], [0.37, 5.37, 40.73], [1.54, 4.55, 38.64], [1.56, 2.02, 38.64], [5.15, 4.54, 36.58], [0.37, 5.45, 36.59], [1.66, 4.5, 34.64], [1.32, 1.95, 34.66], [0.39, 2.74, 31.33], [0.64, 4.99, 32.42], [0.72, 7.65, 52.76], [2.86, 8.65, 53.42], [3.93, 7.89, 51.3], [3.95, 5.36, 51.12], [0.39, 7.87, 49.04], [2.78, 8.7, 49.13], [3.91, 7.9, 47.01], [3.93, 5.37, 47.01], [0.35, 7.9, 44.92], [2.74, 8.72, 44.92], [3.91, 7.9, 42.83], [3.93, 5.37, 42.82], [0.35, 7.9, 40.73], [2.74, 8.72, 40.73], [3.91, 7.9, 38.64], [3.93, 5.37, 38.64], [0.27, 7.99, 36.4], [2.73, 8.68, 36.54], [4.03, 7.82, 34.57], [4.03, 5.32, 34.49], [0.58, 7.45, 31.73], [2.93, 8.48, 32.35]], "largest_force_eV_per_A": 0.043}, "notes_on_the_results": {"warnings": ["In r²SCAN's narrower gaps the two crystals' bands overlap, so charge that passes between them may make the offsets too small.", "The joined cell has rearranged, moving an atom of Cd in CdS by 3.2 Å, and another search could end elsewhere."]}, "run_times": ["structure search with the learned potential PET-MAD and D3 (136 atoms): 336 s on 16 vCPUs (AMD EPYC).", "r²SCAN+rVV10 potentials and edges of a bulk crystal in our DFT code, 2 runs (2 to 20 atoms): 8 to 13 s each on 16 vCPUs (AMD EPYC, Intel Xeon).", "HSE06 band edges of a bulk crystal in our DFT code (20 atoms): 11 s on 60 vCPUs (AMD EPYC).", "HSE06 band edges of a bulk crystal in our DFT code (2 atoms): 7 s on 16 vCPUs (Intel Xeon).", "r²SCAN+rVV10 relaxation of a slab in our DFT code, 3 runs (66 to 136 atoms): 43 to 427 s each on 16 vCPUs (AMD EPYC).", "r²SCAN+rVV10 single point of a slab in our DFT code, 3 runs (66 to 136 atoms): 60 to 212 s each on 16 vCPUs (AMD EPYC, Intel Xeon)."]}